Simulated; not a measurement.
{"formula": "MgTi2In2", "space_group": "P4/mbm", "property": "Bader charges", "method": {"name": "r²SCAN, with Bader's analysis of the density", "program": "our DFT code", "known_error": "In our tests on over 100 crystals, our DFT code's and VASP's mean charges of an element differed by 0.01 e in the median, and by about 0.3 e at most, in perchlorates, where our DFT code's match a calculation with all the electrons."}, "notes": ["A Bader charge is not an oxidation state: in a salt it's usually smaller, and in an alloy it also counts how the atoms share the space.", "Our own script averages the atoms' charges, and gives any maximum of the density on a bond between two like atoms of a non-metal or metalloid to those atoms.", "Electrons between the atoms, as in an electride, count as an atom's unless the density has a maximum there.", "The remaining notes are on the crystal's structure and ground state.", "r²SCAN can give a metal moments that are too large, or that the real one lacks, and can choose the wrong order."], "caution": "The crystal's structure or ground state is in some doubt; see the notes after the results.", "structure": {"cell": {"a": 7.701, "c": 3.509}, "sites": [["Mg", "2a", 0, 0, 0], ["Ti", "4h", 0.1674, 0.6674, 0.5], ["In", "4g", 0.3664, 0.8664, 0]], "relaxed_in": "r²SCAN", "starting_structure": "a guess, made by putting other elements into a structure that a learned potential had relaxed, and scaling its cell"}, "values": {"mean_charges_e": {"Mg": 1.31, "Ti": 0.95, "In": -1.61}, "mean_basin_volumes_Å3": {"Mg": 9.7, "Ti": 15.1, "In": 32.0}}, "ground_state": {"method": "r²SCAN", "program": "our DFT code", "energy_above_hull_meV_per_atom": 167, "magnetic_order": "antiferromagnetic"}, "notes_on_the_results": {"notes": ["The remaining notes are on the crystal's structure and ground state.", "The crystal's relaxation moved far from the starting structure."]}, "run_times": {"this_property": ["Our DFT code, r²SCAN single point with Bader charges (20 atoms, 250 k-points, spin-polarised): 41 s on 16 vCPUs (AMD EPYC)."]}}